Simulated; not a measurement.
{"material": "Pmc2₁ AlGaN₂(010) [wurtzite (10-10)] on P4₂/mnm MnF₂(100)", "family": "junctions of semiconductors and insulators", "design": {"substrate": "MnF2", "film": "AlGaN2", "fit": 1}, "method": "One abrupt interface between two stoichiometric slabs in vacuum, at 0 K, with the film strained to the substrate. Indices are on the axes of each space group's standard setting. Each crystal was relaxed beforehand in r²SCAN+rVV10 in VASP. The learned potential PET-MAD ranked its faces and endings, and with D3 chose the arrangement, and but for magnetic metals and some other magnets set the film's thinning and inner displacements and each slab's far face, which DFT holds as they are. r²SCAN+rVV10 in our DFT code (PAW, 480 eV, dipole correction) relaxed up to 6 Å on each side of the interface, and the same atoms of each slab alone, for up to three pairs of endings. The values are those of the pair with the highest work of separation less the cost of its two cuts, which is the potential's less what the bare slabs gain in DFT. Band edges are those of the unstrained bulk crystals in HSE06, plus any spin–orbit shift from r²SCAN in VASP, lined up by the atoms' potentials in each slab's middle, and followed to the interface along any field there.", "check_against_measurements": {"summary": "The valence offsets were compared with published measurements on 103 pairs, whatever face was measured, and the conduction offsets on 40, many of them derived from measured gaps. They were 0.91 and 0.93 eV off (root mean square). Half of the valence offsets were within 0.38 eV, but 19 missed by over 1 eV, and the worst by 3.9 eV. Sorted afterwards, those with a face that is said to be made neutral by a partly filled plane, or with a warning of a field, did no better than predicting no change, and those with a gap of over 6 eV were about 1.2 eV off. The work and the dipole are unchecked. About a fifth of the library was added after this comparison: most of its magnets, ordered alloys and semimetals, every crystal of over 24 atoms, and those with Pr, Nd or a noble gas.", "properties": {"valence offset": {"bar": "missed, with a mean error in a change of 0.92 eV, against a bar of 0.35 and 1.76 for predicting no change", "least_change_taken_as_resolved": "0.95 eV"}, "conduction offset": {"bar": "missed, with a mean error in a change of 0.70 eV, against a bar of 0.35 and 1.42 for predicting no change", "least_change_taken_as_resolved": "0.95 eV"}}}, "warnings": ["HSE06 can miss a magnet's gap by over 1 eV. It makes those of iron(III)'s and chromium(III)'s oxides too wide, and those of manganese(II)'s compounds too narrow.", "Under this face, AlGaN₂'s ordered cell has planes with unlike shares of Ga and Al, where a random alloy's are alike. So its bare levels and the values belong to this ordering and ending, and needn't be the alloy's.", "AlGaN₂ is a small ordered cell, which stands for a crystal whose mixed atoms are usually disordered. Its gap and band edges may differ from a random one's by a few tenths of an eV.", "Nothing tests how far the two crystals would react in time, or whether this interface could be grown. Other faces, endings or oxygen contents can give very different values."], "caution": "Some of these results are doubtful; see the notes after them.", "substrate": {"formula": "MnF2", "space_group": "P4_2/mnm", "lattice_lengths_A": [4.835, 4.835, 3.29], "face": "(100)", "cells_in_the_ending": 1, "outer_planes_before_relaxing": "F, Mn at 0.9 Å, F at 1.9 Å, F at 2.4 Å", "on_the_relaxed_bare_face": "each element's outermost atom lies at a depth of 0.0 Å for F and 0.9 Å for Mn", "space_group_note": "The group is that without the spins. The cell was relaxed in a magnetic order of lower symmetry.", "hse06_gap_eV": 4.82, "r2scan_rvv10_gap_without_spin_orbit_coupling_eV": 2.88, "spin_orbit_coupling_included": false, "bare_ionisation_energy_eV": 7.57, "bare_electron_affinity_eV": 2.75}, "film": {"formula": "AlGaN2", "space_group": "Pmc2_1", "lattice_lengths_A": [3.141, 5.435, 5.088], "face": "(010)", "cells_in_the_ending": 1, "outer_planes_before_relaxing": "GaN, AlN at 0.9 Å, AlN at 2.7 Å", "on_the_relaxed_bare_face": "each element's outermost atom lies at a depth of 0.0 Å for N, 0.2 Å for Ga and 0.7 Å for Al", "note": "The lattice lengths are the unstrained crystal's, and the bare levels the strained film's.", "hse06_gap_eV": 4.39, "r2scan_rvv10_gap_without_spin_orbit_coupling_eV": 3.55, "spin_orbit_coupling_included": true, "bare_ionisation_energy_eV": 6.72, "bare_electron_affinity_eV": 2.33}, "fit": "1 cell of AlGaN₂(010) on 1 of MnF₂(100), with [100] along [001], in 15.9 Å² and 56 atoms; the film is strained by +4.7% and −5.0% in the plane and −0.1% along its normal", "values": {"valence_offset_eV": -0.44, "conduction_offset_eV": -0.87, "work_of_separation_J_per_m2": 1.83, "shortest_distance_across_A": 1.88, "interface_dipole_eV": -1.29, "alignment": "staggered (type II), with the lower conduction edge in AlGaN₂ and the higher valence edge in MnF₂"}, "standard_errors": {}, "definitions": {"valence_offset_eV": "The film's valence edge less the substrate's.", "conduction_offset_eV": "The film's conduction edge less the substrate's.", "work_of_separation_J_per_m2": "The energy to part the interface into two relaxed slabs, with the film still strained.", "shortest_distance_across_A": "The shortest distance between an atom of the substrate and one of the film.", "interface_dipole_eV": "How far joining raises the film's levels against the substrate's, from where a common vacuum level puts them."}, "search": ["the learned potential PET-MAD, with D3's dispersion, relaxed 32 placings, and has a work of separation of 1.38 J/m² for this one", "MnF₂ ends, before relaxing and in one cell of its face, in F, Mn at 0.9 Å, F at 1.9 Å, F at 2.4 Å", "AlGaN₂ ends, before relaxing and in one cell of its face, in GaN, AlN at 0.9 Å, AlN at 2.7 Å", "AlGaN₂'s indices are on its ordered cell's axes, and its (010) is the (10-10) face of its parent wurtzite", "the potential has no spin, and was given Zn in place of Mn", "in the search, magnetic MnF₂ kept its bulk's structure throughout"], "other_endings": [], "bonding": "shortest distance across 1.88 Å (Ga–F, the film's atom first); contacts within 1.17 times their covalent radii and 0.7 Å of both atoms' shortest: Ga–F 6.3 per nm² at 1.88 Å, N–Mn 6.3 per nm² at 2.14 Å", "magnetism": ["bulk MnF₂ is antiferromagnetic, with 4.6 µB on Mn, which came lowest from 7 collinear starts in VASP's r²SCAN before it was relaxed, by 15 meV for each magnetic atom; longer and non-collinear orders weren't tried, and the real crystal's may differ", "in our DFT code's spheres, which differ from VASP's, its magnetic atoms nearest the interface have 4.1 µB on Mn, against 4.1 µB on Mn at the bare face; inside the slab they have 4.2 µB on Mn", "MnF₂'s cells are counted as magnetic ones, and its slab's moments needn't cancel", "with spins started as in the bulk, the joined cell has 0.0 µB, and its parts 0.0"], "moments_of_the_structures_atoms_bohr_magnetons": [-0.07, -4.18, -0.02, 0.02, 4.2, 0.03, -0.03, -4.2, -0.03, 0.03, 4.2, 0.03, -0.03, -4.2, -0.03, 0.03, 4.2, 0.03, -0.03, -4.19, -0.03, 0.06, 4.1, 0.04, 0.0, -0.0, 0.0, -0.0, 0.0, 0.0, 0.0, 0.0, 0.0, 0.0, -0.0, -0.0, -0.0, 0.0, -0.0, 0.0, 0.0, 0.0, 0.0, 0.0, 0.0, 0.0, 0.0, 0.0, 0.0, 0.0, 0.0, 0.0, 0.01, 0.0, 0.02, 0.0], "structure": {"cell_A": [[3.29, 0.0, 0.0], [0.0, 4.835, 0.0], [0.0, 0.0, 53.76]], "symbols": "F Mn F F Mn F F Mn F F Mn F F Mn F F Mn F F Mn F F Mn F Ga N Al N N Al N Ga Ga N Al N N Al N Ga Ga N Al N N Al N Ga Ga N Al N N Al N Ga", "substrate_atoms": 24, "positions_from_the_learned_potential_A": [[0.0, 1.47, 6.85], [1.64, 2.42, 7.8], [0.0, 3.37, 8.75], [1.64, 0.95, 9.27], [0.0, 4.84, 10.22], [1.64, 3.89, 11.17], [0.0, 1.47, 11.69], [1.64, 2.42, 12.64], [0.0, 3.37, 13.59], [1.64, 0.95, 14.11], [0.0, 4.84, 15.06], [1.64, 3.89, 16.0], [0.0, 1.47, 16.53], [1.64, 2.42, 17.47], [0.0, 3.37, 18.42], [1.64, 0.95, 18.94], [0.0, 0.0, 19.89], [1.64, 3.89, 20.84], [0.0, 1.47, 21.36], [1.64, 2.42, 22.31], [0.0, 3.37, 23.26], [1.64, 0.95, 23.78], [0.0, 0.0, 24.73], [1.64, 3.89, 25.67], [0.79, 0.48, 46.72], [0.8, 3.51, 46.91], [2.44, 3.04, 46.17], [2.44, 1.18, 46.08], [2.44, 3.58, 44.31], [2.44, 0.61, 44.24], [0.8, 1.11, 43.45], [0.8, 3.06, 43.42], [0.8, 0.62, 41.57], [0.8, 3.52, 41.52], [2.44, 3.03, 40.68], [2.44, 1.16, 40.66], [2.44, 3.58, 38.88], [2.44, 0.61, 38.86], [0.8, 1.11, 38.03], [0.8, 3.04, 37.98], [0.8, 0.62, 36.14], [0.8, 3.52, 36.09], [2.44, 3.03, 35.25], [2.44, 1.16, 35.23], [2.44, 3.58, 33.45], [2.44, 0.61, 33.43], [0.8, 1.11, 32.6], [0.8, 3.04, 32.55], [0.78, 0.63, 30.69], [0.81, 3.53, 30.68], [2.46, 3.03, 29.87], [2.42, 1.17, 29.78], [2.5, 3.6, 28.09], [2.4, 0.63, 27.92], [0.73, 1.12, 27.08], [0.86, 2.96, 27.3]], "relaxed_positions_A": [[0.0, 1.47, 6.85], [1.64, 2.42, 7.8], [0.0, 3.37, 8.75], [1.64, 0.95, 9.27], [0.0, 4.84, 10.22], [1.64, 3.89, 11.17], [0.0, 1.47, 11.69], [1.64, 2.42, 12.64], [0.0, 3.37, 13.59], [1.64, 0.95, 14.11], [0.0, 4.84, 15.06], [1.64, 3.89, 16.0], [0.0, 1.47, 16.53], [1.64, 2.42, 17.47], [0.0, 3.37, 18.42], [1.64, 0.95, 18.94], [0.0, 0.0, 19.89], [1.65, 3.83, 20.76], [0.03, 1.43, 21.41], [1.66, 2.44, 22.3], [-0.01, 3.55, 23.03], [1.88, 0.89, 23.76], [0.25, 0.01, 24.67], [1.22, 3.03, 25.14], [0.71, -0.13, 46.31], [0.72, 2.9, 46.49], [2.36, 2.44, 45.76], [2.36, 0.57, 45.66], [2.36, 2.98, 43.89], [2.36, 0.0, 43.83], [0.72, 0.51, 43.04], [0.72, 2.45, 43.0], [0.72, 0.02, 41.15], [0.72, 2.92, 41.1], [2.36, 2.43, 40.27], [2.36, 0.55, 40.24], [2.36, 2.97, 38.47], [2.36, 0.01, 38.45], [0.72, 0.5, 37.61], [0.72, 2.44, 37.56], [0.72, 0.02, 35.72], [0.72, 2.92, 35.67], [2.36, 2.43, 34.84], [2.36, 0.55, 34.81], [2.36, 2.97, 33.04], [2.36, 0.01, 33.01], [0.72, 0.5, 32.18], [0.72, 2.44, 32.13], [0.71, 0.02, 30.28], [0.73, 2.92, 30.26], [2.38, 2.43, 29.44], [2.35, 0.57, 29.38], [2.4, 2.99, 27.65], [2.33, 0.02, 27.55], [0.67, 0.5, 26.71], [0.75, 2.38, 26.84]], "largest_force_eV_per_A": 0.064}, "notes_on_the_results": {"warnings": ["The crystals have begun to react or mix, and the values include that. These atoms have lost at least half of their shortest bonds to their own crystal, and are bonded to the other: 1 F of MnF₂ (from Mn to Ga)."]}, "run_times": ["structure search with the learned potential PET-MAD and D3 (56 atoms): 96 s on 16 vCPUs (AMD EPYC).", "r²SCAN+rVV10 potentials and edges of a bulk crystal in our DFT code, 2 runs (6 to 8 atoms): 5 to 6 s each on 16 vCPUs (AMD EPYC).", "HSE06 band edges of a bulk crystal in our DFT code, 2 runs (6 to 8 atoms): 7 to 20 s each on 16 vCPUs (AMD EPYC, Intel Xeon).", "r²SCAN+rVV10 relaxation of a slab in our DFT code, 4 runs (24 to 56 atoms): 50 to 550 s each on 16 vCPUs (AMD EPYC).", "r²SCAN+rVV10 single point of a slab in our DFT code, 3 runs (24 to 56 atoms): 16 to 107 s each on 16 vCPUs (AMD EPYC, Intel Xeon)."]}